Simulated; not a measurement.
{"material": "Cmc2₁ Si₂N₂O(110) on Fd-3m C(100)", "family": "junctions of semiconductors and insulators", "design": {"substrate": "C", "film": "Si2N2O", "fit": 1}, "method": "One abrupt interface between two stoichiometric slabs in vacuum, at 0 K, with the film strained to the substrate. Indices are on the axes of each space group's standard setting. Each crystal was relaxed beforehand in r²SCAN+rVV10 in VASP. The learned potential PET-MAD ranked its faces and endings, and with D3 chose the arrangement, and but for magnetic metals and some other magnets set the film's thinning and inner displacements and each slab's far face, which DFT holds as they are. r²SCAN+rVV10 in our DFT code (PAW, 480 eV, dipole correction) relaxed up to 6 Å on each side of the interface, and the same atoms of each slab alone, for up to three pairs of endings. The values are those of the pair with the highest work of separation less the cost of its two cuts, which is the potential's less what the bare slabs gain in DFT. Band edges are those of the unstrained bulk crystals in HSE06, plus any spin–orbit shift from r²SCAN in VASP, lined up by the atoms' potentials in each slab's middle, and followed to the interface along any field there.", "check_against_measurements": {"summary": "The valence offsets were compared with published measurements on 103 pairs, whatever face was measured, and the conduction offsets on 40, many of them derived from measured gaps. They were 0.91 and 0.93 eV off (root mean square). Half of the valence offsets were within 0.38 eV, but 19 missed by over 1 eV, and the worst by 3.9 eV. Sorted afterwards, those with a face that is said to be made neutral by a partly filled plane, or with a warning of a field, did no better than predicting no change, and those with a gap of over 6 eV were about 1.2 eV off. The work and the dipole are unchecked. About a fifth of the library was added after this comparison: most of its magnets, ordered alloys and semimetals, every crystal of over 24 atoms, and those with Pr, Nd or a noble gas.", "properties": {"valence offset": {"bar": "missed, with a mean error in a change of 0.92 eV, against a bar of 0.35 and 1.76 for predicting no change", "least_change_taken_as_resolved": "0.95 eV"}, "conduction offset": {"bar": "missed, with a mean error in a change of 0.70 eV, against a bar of 0.35 and 1.42 for predicting no change", "least_change_taken_as_resolved": "0.95 eV"}}}, "known_limit": "Our DFT code often warns that a k-mesh, which is shifted off Γ, lacks the crystal's symmetry. For 107 bulk crystals with that warning, the HSE06 gaps were within 0.1 eV of VASP's. Its effect on the slabs is untested.", "warnings": ["Nothing tests how far the two crystals would react in time, or whether this interface could be grown. Other faces, endings or oxygen contents can give very different values."], "caution": "Some of these results are doubtful; see the notes after them.", "substrate": {"formula": "C", "space_group": "Fd-3m", "lattice_lengths_A": [3.559, 3.559, 3.559], "face": "(100)", "cells_in_the_ending": 1, "outer_planes_before_relaxing": "C, C at 0.9 Å, C at 1.8 Å, C at 2.7 Å", "hse06_gap_eV": 5.3, "r2scan_rvv10_gap_without_spin_orbit_coupling_eV": 4.34, "spin_orbit_coupling_included": false, "bare_ionisation_energy_eV": 6.67, "bare_electron_affinity_eV": 1.36}, "film": {"formula": "Si2N2O", "space_group": "Cmc2_1", "lattice_lengths_A": [8.874, 5.489, 4.849], "face": "(110)", "cells_in_the_ending": 1, "outer_planes_before_relaxing": "SiN, O at 0.6 Å, N at 1.2 Å, Si₂ at 1.6 Å", "on_the_relaxed_bare_face": "each element's outermost atom lies at a depth of 0.0 Å for N, 0.4 Å for Si and 0.5 Å for O", "note": "The lattice lengths are the unstrained crystal's, and the bare levels the strained film's.", "hse06_gap_eV": 6.65, "r2scan_rvv10_gap_without_spin_orbit_coupling_eV": 5.54, "spin_orbit_coupling_included": false, "bare_ionisation_energy_eV": 7.78, "bare_electron_affinity_eV": 1.13}, "fit": "1 cell of Si₂N₂O(110) on 4 of C(100), with [001] along [011], in 25.3 Å² and 112 atoms; the film is strained by +3.8% and −3.5% in the plane and +0.5% along its normal", "values": {"valence_offset_eV": -1.6, "conduction_offset_eV": -0.25, "work_of_separation_J_per_m2": 3.45, "shortest_distance_across_A": 1.49, "interface_dipole_eV": -0.49, "alignment": "staggered (type II), with the lower conduction edge in Si₂N₂O and the higher valence edge in C"}, "standard_errors": {}, "definitions": {"valence_offset_eV": "The film's valence edge less the substrate's.", "conduction_offset_eV": "The film's conduction edge less the substrate's.", "work_of_separation_J_per_m2": "The energy to part the interface into two relaxed slabs, with the film still strained.", "shortest_distance_across_A": "The shortest distance between an atom of the substrate and one of the film.", "interface_dipole_eV": "How far joining raises the film's levels against the substrate's, from where a common vacuum level puts them."}, "search": ["the learned potential PET-MAD, with D3's dispersion, relaxed 32 placings, and has a work of separation of 3.12 J/m² for this one", "C ends, before relaxing and in one cell of its face, in C, C at 0.9 Å, C at 1.8 Å, C at 2.7 Å", "Si₂N₂O ends, before relaxing and in one cell of its face, in SiN, O at 0.6 Å, N at 1.2 Å, Si₂ at 1.6 Å", "the far face of C, away from the interface, is capped with hydrogen, which the count of atoms includes"], "other_endings": [], "bonding": "shortest distance across 1.49 Å (N–C, the film's atom first); contacts within 1.17 times their covalent radii and 0.7 Å of both atoms' shortest: N–C 3.9 per nm² at 1.49 Å, Si–C 3.9 per nm² at 1.87 Å", "structure": {"cell_A": [[5.033, 0.0, 0.0], [0.0, 5.033, 0.0], [0.0, 0.0, 46.08]], "symbols": "C C C C C C C C C C C C C C C C H H C C C C C C C C C C C C C C C C H H C C C C C C C C C C C C C C C C H H C C C C C C C C C C C C C C C C H H N Si O N Si Si N O Si N N Si O N Si Si N O Si N N Si O N Si Si N O Si N N Si O N Si Si N O Si N", "substrate_atoms": 72, "positions_from_the_learned_potential_A": [[0.15, 1.26, 7.58], [5.03, 0.0, 8.41], [1.26, 0.0, 9.31], [1.26, 1.26, 10.2], [5.03, 1.26, 11.08], [0.0, 0.0, 11.97], [1.26, 0.0, 12.86], [1.26, 1.26, 13.75], [0.0, 1.26, 14.64], [0.0, 0.0, 15.53], [1.26, 0.0, 16.42], [1.26, 1.26, 17.31], [5.03, 1.26, 18.15], [5.03, 5.0, 18.98], [1.18, 5.01, 19.99], [0.68, 1.25, 20.62], [4.79, 1.26, 6.56], [1.15, 1.26, 7.33], [0.15, 3.78, 7.58], [5.03, 2.52, 8.41], [1.26, 2.52, 9.31], [1.26, 3.77, 10.2], [5.03, 3.77, 11.08], [0.0, 2.52, 11.97], [1.26, 2.52, 12.86], [1.26, 3.77, 13.75], [0.0, 3.77, 14.64], [0.0, 2.52, 15.53], [1.26, 2.52, 16.42], [1.27, 3.77, 17.3], [5.03, 3.78, 18.12], [5.02, 2.55, 18.98], [1.16, 2.53, 19.97], [0.88, 3.76, 20.82], [4.79, 3.78, 6.56], [1.15, 3.77, 7.33], [2.66, 1.26, 7.58], [2.51, 0.0, 8.41], [3.77, 0.0, 9.31], [3.78, 1.26, 10.2], [2.52, 1.26, 11.08], [2.52, 0.0, 11.97], [3.77, 0.0, 12.86], [3.77, 1.26, 13.75], [2.52, 1.26, 14.64], [2.52, 0.0, 15.53], [3.77, 0.0, 16.42], [3.77, 1.26, 17.31], [2.52, 1.26, 18.25], [2.52, 5.03, 19.18], [3.88, 5.02, 20.0], [4.34, 1.26, 20.66], [2.27, 1.26, 6.56], [3.67, 1.26, 7.33], [2.66, 3.78, 7.58], [2.51, 2.52, 8.41], [3.77, 2.52, 9.31], [3.78, 3.77, 10.2], [2.52, 3.77, 11.08], [2.52, 2.52, 11.97], [3.77, 2.52, 12.86], [3.77, 3.77, 13.75], [2.52, 3.77, 14.64], [2.52, 2.52, 15.53], [3.77, 2.52, 16.42], [3.76, 3.78, 17.3], [2.52, 3.77, 18.24], [2.52, 2.52, 19.18], [3.86, 2.54, 20.02], [4.21, 3.8, 20.88], [2.27, 3.78, 6.56], [3.67, 3.77, 7.33], [1.09, 4.84, 39.52], [4.61, 0.14, 39.14], [4.02, 1.61, 39.06], [3.58, 4.07, 38.41], [1.86, 4.27, 38.16], [4.4, 2.67, 37.84], [1.08, 2.82, 37.57], [1.72, 0.25, 36.87], [1.89, 1.8, 36.43], [3.6, 2.19, 36.39], [1.08, 1.98, 34.91], [4.41, 2.34, 34.86], [4.19, 3.84, 34.32], [3.59, 1.3, 33.75], [1.89, 1.52, 33.46], [4.41, 4.94, 33.15], [1.07, 0.12, 32.85], [1.66, 2.62, 32.3], [1.89, 4.12, 31.75], [3.6, 4.47, 31.69], [1.08, 4.23, 30.22], [4.41, 4.58, 30.17], [4.19, 1.06, 29.62], [3.59, 3.55, 29.06], [1.89, 3.76, 28.76], [4.41, 2.15, 28.46], [1.07, 2.37, 28.16], [1.66, 4.87, 27.6], [1.89, 1.34, 27.06], [3.6, 1.7, 26.99], [1.08, 1.45, 25.54], [4.4, 1.79, 25.45], [4.17, 3.26, 24.84], [3.58, 0.72, 24.36], [1.89, 0.99, 24.1], [4.4, 4.39, 23.7], [1.07, 4.64, 23.5], [1.68, 2.11, 22.97], [1.86, 3.61, 22.4], [3.59, 3.9, 22.22]], "relaxed_positions_A": [[0.15, 1.26, 7.58], [5.03, 0.0, 8.41], [1.26, 0.0, 9.31], [1.26, 1.26, 10.2], [5.03, 1.26, 11.08], [0.0, 0.0, 11.97], [1.26, 0.0, 12.86], [1.26, 1.26, 13.75], [0.0, 1.26, 14.64], [0.0, 0.0, 15.53], [1.26, 0.0, 16.42], [1.27, 1.26, 17.32], [5.03, 1.26, 18.15], [5.04, 5.0, 18.98], [1.18, 5.01, 20.0], [0.69, 1.25, 20.65], [4.79, 1.26, 6.56], [1.15, 1.26, 7.33], [0.15, 3.78, 7.58], [5.03, 2.52, 8.41], [1.26, 2.52, 9.31], [1.26, 3.77, 10.2], [5.03, 3.77, 11.08], [0.0, 2.52, 11.97], [1.26, 2.52, 12.86], [1.26, 3.77, 13.75], [0.0, 3.77, 14.64], [0.0, 2.52, 15.53], [1.26, 2.52, 16.42], [1.27, 3.77, 17.3], [5.03, 3.77, 18.13], [5.03, 2.55, 18.99], [1.17, 2.52, 19.98], [0.87, 3.76, 20.84], [4.79, 3.78, 6.56], [1.15, 3.77, 7.33], [2.66, 1.26, 7.58], [2.51, 0.0, 8.41], [3.77, 0.0, 9.31], [3.78, 1.26, 10.2], [2.52, 1.26, 11.08], [2.52, 0.0, 11.97], [3.77, 0.0, 12.86], [3.77, 1.26, 13.75], [2.52, 1.26, 14.64], [2.52, 0.0, 15.53], [3.77, 0.0, 16.42], [3.77, 1.26, 17.31], [2.52, 1.26, 18.26], [2.53, 5.03, 19.2], [3.89, 5.02, 20.01], [4.34, 1.26, 20.69], [2.27, 1.26, 6.56], [3.67, 1.26, 7.33], [2.66, 3.78, 7.58], [2.51, 2.52, 8.41], [3.77, 2.52, 9.31], [3.78, 3.77, 10.2], [2.52, 3.77, 11.08], [2.52, 2.52, 11.97], [3.77, 2.52, 12.86], [3.77, 3.77, 13.75], [2.52, 3.77, 14.64], [2.52, 2.52, 15.53], [3.77, 2.52, 16.42], [3.77, 3.78, 17.3], [2.52, 3.77, 18.26], [2.52, 2.52, 19.2], [3.87, 2.54, 20.03], [4.22, 3.8, 20.89], [2.27, 3.78, 6.56], [3.67, 3.77, 7.33], [1.08, 4.85, 39.53], [4.6, 0.15, 39.16], [4.01, 1.63, 39.07], [3.58, 4.09, 38.43], [1.85, 4.29, 38.17], [4.39, 2.68, 37.86], [1.07, 2.83, 37.59], [1.72, 0.27, 36.88], [1.88, 1.82, 36.45], [3.6, 2.21, 36.4], [1.07, 2.0, 34.93], [4.4, 2.35, 34.88], [4.18, 3.86, 34.33], [3.58, 1.32, 33.77], [1.88, 1.53, 33.47], [4.4, 4.96, 33.17], [1.06, 0.14, 32.87], [1.65, 2.64, 32.31], [1.88, 4.14, 31.76], [3.59, 4.48, 31.71], [1.07, 4.25, 30.24], [4.4, 4.6, 30.18], [4.18, 1.07, 29.64], [3.58, 3.56, 29.07], [1.88, 3.78, 28.78], [4.4, 2.17, 28.47], [1.06, 2.39, 28.17], [1.65, 4.89, 27.62], [1.88, 1.35, 27.07], [3.59, 1.71, 27.0], [1.07, 1.48, 25.55], [4.39, 1.81, 25.47], [4.15, 3.29, 24.86], [3.58, 0.75, 24.36], [1.88, 1.0, 24.11], [4.39, 4.4, 23.71], [1.07, 4.64, 23.52], [1.65, 2.11, 22.96], [1.87, 3.61, 22.41], [3.59, 3.9, 22.23]], "largest_force_eV_per_A": 0.126}, "notes_on_the_results": {"warnings": ["Alone, the slab of C has states deep in its gap, as a face that isn't fully reconstructed does. Its bare levels, the dipole and the work may therefore be far from a real surface's, and so may the line-up where the crystals hardly bond."]}, "run_times": ["structure search with the learned potential PET-MAD and D3 (112 atoms): 359 s on 16 vCPUs (Intel Xeon).", "r²SCAN+rVV10 potentials and edges of a bulk crystal in our DFT code, 2 runs (2 to 10 atoms): 7 to 12 s each on 16 vCPUs (AMD EPYC).", "HSE06 band edges of a bulk crystal in our DFT code, 2 runs (2 to 10 atoms): 4 to 7 s each on 16 vCPUs (AMD EPYC).", "r²SCAN+rVV10 relaxation of a slab in our DFT code, 4 runs (40 to 112 atoms): 37 to 520 s each on 16 vCPUs (AMD EPYC).", "r²SCAN+rVV10 single point of a slab in our DFT code, 3 runs (40 to 112 atoms): 18 to 49 s each on 16 vCPUs (AMD EPYC)."]}